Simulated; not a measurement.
{"subject": "Diffusion of C along the Σ5 (310)[001] symmetric tilt boundary of Ag (fcc)", "series": ["Solutes and the host's own atoms diffusing along the Σ5 (310)[001] symmetric tilt boundary of Ag (fcc), in which the moving element changes", "Diffusion of C along grain boundaries of Ag (fcc), in which the boundary changes", "Diffusion of C along the Σ5 (310)[001] symmetric tilt boundary of metals, in which the host changes"], "method": "Plane-wave PAW r²SCAN, at a cutoff of 420 eV, with no spin–orbit coupling, zero-point energy, tunnelling or entropy. The periodic cell has 160 sites and one defect, 10.5 Å from its images. Its size is fixed, as are the atoms at its second boundary, 13.4 Å away. The perfect crystal's cell has 108 sites, and meshes that are about as dense. A learned potential proposed the defect's forms and the hops between them, some of several atoms at once, within about 4.5 Å of the boundary. An optimiser of ours then relaxed on r²SCAN's forces the forms that might be lowest, and the forms and saddles of the lowest routes, aiming at 0.03 eV/Å, on 4 k-points and with a Gaussian smearing of 0.25 eV. Those runs had no spin. Each relaxed hop was traced from end to end, in steps that move no atom by more than about 1 Å, so a short one may have no points but its ends and its top. No frequencies were calculated. Each energy is a single point on 19 k-points, with a search for lower electronic states, extrapolated from a smearing of 0.15 eV. There the program solves a few k-points and interpolates to the rest, and the search's trials take a coarser mesh. The other methods are such single points on r²SCAN's deciding structures, on 19 k-points, scaled to their own volume of Ag: PBEsol (390 eV, lengths × 0.9869) and RPBE (390 eV, lengths × 1.0255). Lengths, charges and moments are r²SCAN's. A route is a chain of hops that carries C on without end, at least partly along the named direction, and its migration barrier is its highest point over that defect's lowest form. Each activation energy counts from the lowest state in its own cell, so where the boundary binds the mover it can have a higher one than the crystal and still carry more. An activation energy adds the cost of forming that defect from the lowest state of C in the same cell, with the host's atoms taken from or given to the perfect crystal. C was made to travel only as an interstitial.", "known_errors": "In random cases without a gap, a second search, twice as hard and on another potential, changed the easiest direction's value by 0.03 eV on average (2% of the mean value), and by over 0.1 eV in 4 of 32, and the other direction's by 0.02 eV on average (1% of the mean value), and by over 0.1 eV in 3 of 32. In tests, mostly of metals' grain boundaries, a new search in a cell of about twice the area changed the easiest direction's value by 0.15 eV on average (8% of the mean value), and by over 0.1 eV in 7 of 12, and the other direction's by 0.13 eV on average (6% of the mean value), and by over 0.1 eV in 3 of 11. One ordered boundary or interface at 0 K isn't a real one, which is more disordered and has many routes.", "lab_check": "This sort missed its lab check, of activation energies in metals. Differences between guests in one metal were off by 0.41 eV, or 148% of their measured size. Differences between metals' self-diffusion were off by 0.50 eV, or 54% of their measured size. Most guests' measurements are of the triple product, which includes segregation, and were compared with the route's top over the guest in the perfect crystal. The median of three of our higher-energy boundaries stood for a polycrystal. Each was taken in its easiest direction, though a real polycrystal needs the harder ones too.", "clean_boundary": {"method": "r²SCAN", "crystal": "fcc", "sigma": 5, "disorientation_deg": 36.87, "energy_J_m2": 0.552, "excess_volume_A": 0.39, "work_of_separation_J_m2": 1.64, "roomiest_hole_radius_A": 2.33, "roomiest_hole_radius_in_the_bulk_A": 2.05, "repeat_in_coincidence_cells": 1, "found_by": "A search of 2,665 trials on interatomic potentials, ranked by the learned PET-MAD, varied the grains' slide, the boundary's number of atoms and its repeat, at the crystal's composition. r²SCAN relaxed the lowest candidates, and this is the lowest of those that ended soundly, or the simplest that ties with it."}, "in_the_perfect_crystal": [{"defect": "C on a site", "searched": {"PET-MAD": {"starts": 5, "forms": 1}, "r²SCAN": {"forms": 1}}, "forms": [{"form": "A", "C": {"neighbours_A": {"Ag": [2.14, 2.14, 2.14, 2.14, 2.23]}, "next_atom_beyond_those_A": 3.48, "Voronoi_volume_A3": 14.0, "from_the_nearest_Ag_site_A": 1.94, "Bader_charge_e": -0.68}, "over_the_lowest_form_eV": {"r²SCAN": 0.0}}], "lowest_form_over_the_lowest_state_of_C_here_eV": {"r²SCAN": 0.81, "PBEsol": 0.91, "RPBE": 0.65}}, {"defect": "C as an interstitial", "searched": {"PET-MAD": {"starts": 23, "forms": 2, "paths": 8}, "r²SCAN": {"forms": 2, "paths": 1, "further_tops_looked_at": 2}}, "forms": [{"form": "A", "C": {"neighbours_A": {"Ag": [2.17, 2.17, 2.18, 2.18, 2.18, 2.18]}, "next_atom_beyond_those_A": 3.58, "Voronoi_volume_A3": 10.3, "Bader_charge_e": -0.75}, "over_the_lowest_form_eV": {"r²SCAN": 0.0}}, {"form": "B", "C": {"neighbours_A": {"Ag": [2.04, 2.05, 2.06, 2.06]}, "next_atom_beyond_those_A": 3.36, "Voronoi_volume_A3": 12.8, "Bader_charge_e": -0.62}, "over_the_lowest_form_eV": {"r²SCAN": 0.84}}], "lowest_form_over_the_lowest_state_of_C_here_eV": {"r²SCAN": 0.0, "PBEsol": 0.0, "RPBE": 0.0}, "main_hops": [{"hop": 1, "between_forms": ["A", "B"], "atoms_that_move_A": [["C", 1.74]], "C_at_the_top": {"neighbours_A": {"Ag": [2.04, 2.05, 2.06, 2.06]}, "next_atom_beyond_those_A": 3.36, "Voronoi_volume_A3": 12.8, "Bader_charge_e": -0.62}, "top": "Its higher end, as no barrier was found between the two.", "top_over_its_two_ends_eV": {"r²SCAN": [0.85, 0.01]}, "top_over_the_lowest_form_eV": {"r²SCAN": 0.85}}], "lowest_route_in_any_direction": {"hops_in_a_repeat": 2, "repeat_A": 2.9, "highest_hop": 1, "migration_barrier_eV": {"r²SCAN": 0.85, "PBEsol": 0.94, "RPBE": 0.71}}}], "at_the_boundary": [{"defect": "C on a site", "searched": {"PET-MAD": {"starts": 24, "forms": 11}, "r²SCAN": {"forms": 2}}, "forms": [{"form": "A", "C": {"height_A": 0.04, "neighbours_A": {"Ag": [2.19, 2.19, 2.21, 2.21, 2.3, 2.35]}, "next_atom_beyond_those_A": 3.78, "Voronoi_volume_A3": 12.0, "from_the_nearest_Ag_site_A": 1.98, "Bader_charge_e": -0.76}, "over_the_lowest_form_eV": {"r²SCAN": 0.0}}], "lowest_form_over_the_lowest_state_of_C_here_eV": {"r²SCAN": 0.49, "PBEsol": 0.54, "RPBE": 0.34}}, {"defect": "C as an interstitial", "searched": {"PET-MAD": {"starts": 66, "forms": 10, "paths": 79}, "r²SCAN": {"forms": 5, "paths": 5, "further_tops_looked_at": 4}}, "forms": [{"form": "A", "C": {"height_A": 0.05, "neighbours_A": {"Ag": [2.22, 2.22, 2.24, 2.25, 2.27, 2.49, 2.6]}, "next_atom_beyond_those_A": 3.88, "Voronoi_volume_A3": 11.2, "Bader_charge_e": -0.78}, "over_the_lowest_form_eV": {"r²SCAN": 0.0}}, {"form": "B", "C": {"height_A": 0.01, "neighbours_A": {"Ag": [2.3, 2.37, 2.38, 2.42, 2.42, 2.42, 2.43]}, "next_atom_beyond_those_A": 3.17, "Voronoi_volume_A3": 12.3, "Bader_charge_e": -0.76}, "over_the_lowest_form_eV": {"r²SCAN": 0.21}}, {"form": "C", "C": {"height_A": 1.71, "neighbours_A": {"Ag": [2.17, 2.24, 2.25, 2.26, 2.26]}, "next_atom_beyond_those_A": 2.89, "Voronoi_volume_A3": 12.2, "Bader_charge_e": -0.72}, "over_the_lowest_form_eV": {"r²SCAN": 0.29}}, {"form": "D", "C": {"height_A": 0.87, "neighbours_A": {"Ag": [2.17, 2.2, 2.2, 2.25, 2.32]}, "next_atom_beyond_those_A": 2.98, "Voronoi_volume_A3": 12.9, "Bader_charge_e": -0.71}, "over_the_lowest_form_eV": {"r²SCAN": 0.37}}, {"form": "E", "C": {"height_A": 0.01, "neighbours_A": {"Ag": [2.13, 2.16, 2.16, 2.18, 2.18]}, "next_atom_beyond_those_A": 3.34, "Voronoi_volume_A3": 12.4, "Bader_charge_e": -0.68}, "over_the_lowest_form_eV": {"r²SCAN": 0.45}}], "lowest_form_over_the_lowest_state_of_C_here_eV": {"r²SCAN": 0.0, "PBEsol": 0.0, "RPBE": 0.0}, "main_hops": [{"hop": 1, "between_forms": ["D", "B"], "atoms_that_move_A": [["C", 0.99]], "C_at_the_top": {"height_A": 0.73, "neighbours_A": {"Ag": [2.17, 2.22, 2.23, 2.25, 2.45]}, "next_atom_beyond_those_A": 2.82, "Voronoi_volume_A3": 12.8, "Bader_charge_e": -0.72}, "top_over_its_two_ends_eV": {"r²SCAN": [0.0, 0.16]}, "top_over_the_lowest_form_eV": {"r²SCAN": 0.38}}, {"hop": 2, "between_forms": ["A", "C"], "atoms_that_move_A": [["C", 2.72]], "C_at_the_top": {"height_A": 0.99, "neighbours_A": {"Ag": [2.1, 2.12, 2.15, 2.28, 2.55]}, "next_atom_beyond_those_A": 3.06, "Voronoi_volume_A3": 13.0, "Bader_charge_e": -0.69}, "top_over_its_two_ends_eV": {"r²SCAN": [0.47, 0.18]}, "top_over_the_lowest_form_eV": {"r²SCAN": 0.47}}, {"hop": 3, "between_forms": ["D", "C"], "atoms_that_move_A": [["C", 2.45]], "C_at_the_top": {"height_A": 1.23, "neighbours_A": {"Ag": [2.1, 2.13, 2.2, 2.21]}, "next_atom_beyond_those_A": 2.88, "Voronoi_volume_A3": 13.6, "Bader_charge_e": -0.67}, "top_over_its_two_ends_eV": {"r²SCAN": [0.13, 0.22]}, "top_over_the_lowest_form_eV": {"r²SCAN": 0.5}}, {"hop": 4, "between_forms": ["C", "E"], "atoms_that_move_A": [["C", 2.01]], "C_at_the_top": {"height_A": 0.61, "neighbours_A": {"Ag": [2.1, 2.11, 2.21, 2.21]}, "next_atom_beyond_those_A": 2.75, "Voronoi_volume_A3": 12.5, "Bader_charge_e": -0.7}, "top_over_its_two_ends_eV": {"r²SCAN": [0.29, 0.13]}, "top_over_the_lowest_form_eV": {"r²SCAN": 0.57}}, {"hop": 5, "between_forms": ["B", "E"], "atoms_that_move_A": [["C", 2.62]], "C_at_the_top": {"height_A": 0.0, "neighbours_A": {"Ag": [2.08, 2.08, 2.18, 2.18]}, "next_atom_beyond_those_A": 2.79, "Voronoi_volume_A3": 13.0, "Bader_charge_e": -0.68}, "top_over_its_two_ends_eV": {"r²SCAN": [0.58, 0.35]}, "top_over_the_lowest_form_eV": {"r²SCAN": 0.79}}], "lowest_route_along_[001]": {"hops_in_a_repeat": 2, "repeat_A": {"[001]": 4.11, "[1-30]": 0.0}, "highest_hop": 2, "migration_barrier_eV": {"r²SCAN": 0.47, "PBEsol": 0.5, "RPBE": 0.4}}, "lowest_route_along_[1-30]": {"hops_in_a_repeat": 4, "repeat_A": {"[001]": 0.0, "[1-30]": 6.49}, "highest_hop": 5, "migration_barrier_eV": {"r²SCAN": 0.79, "PBEsol": 0.82, "RPBE": 0.65}}}], "result": {"in the perfect crystal": {"carried_in_r²SCAN_by": "C as an interstitial", "activation_energy_eV": {"r²SCAN": 0.85, "PBEsol": 0.94, "RPBE": 0.71}}, "along [001]": {"carried_in_r²SCAN_by": "C as an interstitial", "activation_energy_eV": {"r²SCAN": 0.47, "PBEsol": 0.5, "RPBE": 0.4}}, "along [1-30]": {"carried_in_r²SCAN_by": "C as an interstitial", "activation_energy_eV": {"r²SCAN": 0.79, "PBEsol": 0.82, "RPBE": 0.65}}, "segregation_energy_eV_negative_if_bound": {"r²SCAN": -0.55, "PBEsol": -0.61, "RPBE": -0.39}, "easiest_top_over_the_lowest_state_in_the_perfect_crystal_eV": {"r²SCAN": -0.08, "PBEsol": -0.11, "RPBE": 0.0}, "easiest_direction_less_the_perfect_crystal_eV": {"r²SCAN": -0.38, "PBEsol": -0.43, "RPBE": -0.31}, "agreement": "The methods agree on the sign. In r²SCAN, PBEsol and RPBE the activation energy is lower along the boundary. They span 0.12 eV, or 28% of the largest.", "with_the_segregation_energy_counted": {"about": "That difference plus the segregation energy is the change in the activation energy of the flux of C, while it's dilute and in equilibrium with the perfect crystal. A strongly bound one soon fills its sites, and then gains less.", "easiest_direction_less_the_perfect_crystal_eV": {"r²SCAN": -0.93, "PBEsol": -1.05, "RPBE": -0.71}, "agreement": "The methods agree on the sign. In r²SCAN, PBEsol and RPBE that flux has a lower activation energy along the boundary. They span 0.34 eV, or 32% of the largest."}, "log10_rates": {"about": "The common logarithm of (kT/h) exp(−E/kT), per second, with that activation energy as E. The prefactor is assumed, and entropies and correlation are left out, so it may be off by a few powers of ten.", "at_100_C": {"easiest direction": {"r²SCAN": 6.5, "PBEsol": 6.1, "RPBE": 7.5, "spread": 1.4}, "perfect crystal": {"r²SCAN": 1.4, "PBEsol": 0.2, "RPBE": 3.3, "spread": 3.1}}, "at_400_C": {"easiest direction": {"r²SCAN": 9.6, "PBEsol": 9.4, "RPBE": 10.2, "spread": 0.8}, "perfect crystal": {"r²SCAN": 6.8, "PBEsol": 6.1, "RPBE": 7.8, "spread": 1.7}}}}, "structures": {"of": "C as an interstitial, at the boundary, relaxed in r²SCAN", "cell_A": [[8.2101, 6.4907, 0.0], [-8.2101, 6.4907, 0.0], [0.0, 0.0, 26.7494]], "boundary_at_z_A": 13.37, "symbols": "Ag Ag Ag Ag Ag Ag Ag Ag Ag Ag Ag Ag Ag Ag Ag Ag Ag Ag Ag Ag Ag Ag Ag Ag Ag Ag Ag Ag Ag Ag Ag Ag Ag Ag Ag Ag Ag Ag Ag Ag Ag Ag Ag Ag Ag Ag Ag Ag Ag Ag Ag Ag Ag Ag Ag Ag Ag Ag Ag Ag Ag Ag Ag Ag Ag Ag Ag Ag Ag Ag Ag Ag Ag Ag Ag Ag Ag Ag Ag Ag Ag Ag Ag Ag Ag Ag Ag Ag Ag Ag Ag Ag Ag Ag Ag Ag Ag Ag Ag Ag Ag Ag Ag Ag Ag Ag Ag Ag Ag Ag Ag Ag Ag Ag Ag Ag Ag Ag Ag Ag Ag Ag Ag Ag Ag Ag Ag Ag Ag Ag Ag Ag Ag Ag Ag Ag Ag Ag Ag Ag Ag Ag Ag Ag Ag Ag Ag Ag Ag Ag Ag Ag Ag Ag Ag Ag Ag Ag Ag Ag C", "lowest_form_A": [[-3.08, 10.75, 0.0], [-1.03, 8.63, 0.0], [-3.08, 6.84, 1.32], [-1.03, 11.35, 1.8], [-1.03, 11.35, 24.95], [-3.08, 6.84, 25.42], [1.03, 4.26, 0.0], [3.08, 2.14, 0.0], [1.03, 0.36, 1.32], [3.08, 4.86, 1.8], [3.08, 4.86, 24.95], [1.03, 0.36, 25.42], [1.03, 10.75, 0.0], [3.08, 8.63, 0.0], [1.03, 6.84, 1.32], [3.08, 11.35, 1.8], [3.08, 11.35, 24.95], [1.03, 6.84, 25.42], [5.13, 10.75, 0.0], [7.18, 8.63, 0.0], [5.13, 6.84, 1.32], [7.18, 11.35, 1.8], [7.18, 11.35, 24.95], [5.13, 6.84, 25.42], [-3.08, 9.4, 2.42], [-1.03, 7.5, 3.12], [-3.08, 11.98, 3.78], [-1.03, 10.06, 4.4], [-3.08, 8.12, 5.05], [-1.02, 12.66, 5.72], [-3.08, 10.71, 6.36], [-1.03, 8.76, 7.0], [-3.08, 6.81, 7.65], [-1.03, 11.36, 8.32], [-3.09, 9.41, 8.96], [-1.03, 7.49, 9.58], [-3.07, 11.99, 10.23], [-1.03, 10.07, 10.95], [-3.07, 8.09, 11.56], [-1.02, 12.63, 12.04], [-1.0, 8.69, 13.37], [-2.92, 10.82, 13.4], [-1.01, 12.62, 14.71], [-3.07, 8.1, 15.2], [-1.02, 10.06, 15.8], [-3.07, 11.98, 16.52], [-1.03, 7.48, 17.17], [-3.08, 9.4, 17.79], [-1.03, 11.35, 18.43], [-3.08, 6.81, 19.1], [-1.03, 8.76, 19.75], [-3.08, 10.7, 20.39], [-1.03, 12.65, 21.03], [-3.08, 8.12, 21.7], [-1.03, 10.06, 22.34], [-3.08, 11.98, 22.97], [-1.03, 7.49, 23.63], [-3.08, 9.4, 24.33], [1.03, 2.91, 2.42], [3.08, 1.0, 3.12], [1.03, 5.49, 3.78], [3.08, 3.57, 4.41], [1.03, 1.63, 5.05], [3.08, 6.17, 5.72], [1.03, 4.22, 6.36], [3.08, 2.27, 7.0], [1.03, 0.32, 7.65], [3.08, 4.86, 8.32], [1.03, 2.92, 8.96], [3.08, 1.0, 9.59], [1.02, 5.5, 10.22], [3.08, 3.59, 10.97], [1.01, 1.61, 11.55], [3.07, 6.2, 12.02], [3.08, 2.14, 13.38], [0.86, 4.33, 13.43], [3.08, 6.17, 14.72], [1.01, 1.6, 15.2], [3.07, 3.57, 15.8], [1.01, 5.49, 16.52], [3.08, 0.99, 17.16], [1.03, 2.91, 17.79], [3.08, 4.85, 18.42], [1.03, 0.32, 19.1], [3.08, 2.27, 19.75], [1.03, 4.21, 20.39], [3.08, 6.16, 21.03], [1.03, 1.62, 21.7], [3.08, 3.57, 22.34], [1.03, 5.49, 22.97], [3.08, 1.0, 23.63], [1.03, 2.91, 24.33], [1.02, 9.4, 2.42], [3.08, 7.5, 3.12], [1.02, 11.98, 3.78], [3.08, 10.06, 4.4], [1.02, 8.12, 5.04], [3.08, 12.65, 5.72], [1.02, 10.71, 6.36], [3.08, 8.77, 6.99], [1.02, 6.82, 7.64], [3.08, 11.36, 8.32], [1.02, 9.41, 8.94], [3.08, 7.5, 9.56], [1.03, 11.96, 10.24], [3.08, 10.07, 10.93], [1.03, 8.15, 11.54], [3.08, 12.6, 12.05], [3.08, 8.77, 13.37], [0.99, 10.84, 13.38], [3.08, 12.6, 14.7], [1.04, 8.13, 15.2], [3.08, 10.06, 15.82], [1.03, 11.96, 16.51], [3.08, 7.48, 17.17], [1.02, 9.4, 17.8], [3.08, 11.35, 18.44], [1.03, 6.81, 19.1], [3.08, 8.76, 19.75], [1.03, 10.7, 20.39], [3.08, 12.65, 21.03], [1.03, 8.11, 21.71], [3.08, 10.06, 22.34], [1.03, 11.98, 22.97], [3.08, 7.49, 23.63], [1.03, 9.4, 24.33], [5.13, 9.4, 2.42], [7.18, 7.5, 3.12], [5.13, 11.98, 3.78], [7.19, 10.06, 4.41], [5.13, 8.12, 5.04], [7.18, 12.66, 5.72], [5.13, 10.71, 6.36], [7.19, 8.76, 7.0], [5.13, 6.82, 7.64], [7.19, 11.36, 8.32], [5.14, 9.41, 8.94], [7.18, 7.49, 9.58], [5.13, 11.96, 10.24], [7.19, 10.07, 10.95], [5.12, 8.14, 11.55], [7.18, 12.63, 12.04], [7.15, 8.69, 13.37], [5.16, 10.84, 13.36], [7.16, 12.62, 14.71], [5.12, 8.12, 15.2], [7.18, 10.06, 15.8], [5.12, 11.96, 16.51], [7.18, 7.48, 17.17], [5.13, 9.4, 17.8], [7.18, 11.35, 18.43], [5.13, 6.81, 19.11], [7.18, 8.76, 19.75], [5.13, 10.7, 20.39], [7.18, 12.65, 21.03], [5.13, 8.11, 21.71], [7.18, 10.06, 22.34], [5.13, 11.98, 22.97], [7.18, 7.49, 23.63], [5.13, 9.4, 24.33], [3.08, 4.38, 13.33]], "top_of_the_easiest_route_A": [[-3.08, 10.75, 0.0], [-1.03, 8.63, 0.0], [-3.08, 6.84, 1.32], [-1.03, 11.35, 1.8], [-1.03, 11.35, 24.95], [-3.08, 6.84, 25.42], [1.03, 4.26, 0.0], [3.08, 2.14, 0.0], [1.03, 0.36, 1.32], [3.08, 4.86, 1.8], [3.08, 4.86, 24.95], [1.03, 0.36, 25.42], [1.03, 10.75, 0.0], [3.08, 8.63, 0.0], [1.03, 6.84, 1.32], [3.08, 11.35, 1.8], [3.08, 11.35, 24.95], [1.03, 6.84, 25.42], [5.13, 10.75, 0.0], [7.18, 8.63, 0.0], [5.13, 6.84, 1.32], [7.18, 11.35, 1.8], [7.18, 11.35, 24.95], [5.13, 6.84, 25.42], [-3.07, 9.4, 2.42], [-1.02, 7.48, 3.12], [-3.07, 11.97, 3.77], [-1.01, 10.05, 4.4], [-3.06, 8.1, 5.05], [-1.0, 12.64, 5.7], [-3.05, 10.68, 6.34], [-0.98, 8.71, 6.98], [-3.04, 6.76, 7.64], [-0.98, 11.32, 8.28], [-2.99, 9.33, 8.89], [-0.97, 7.42, 9.62], [-3.01, 11.97, 10.15], [-1.02, 10.03, 10.93], [-3.06, 8.04, 11.61], [-1.04, 12.6, 12.04], [-1.01, 8.74, 13.37], [-3.0, 10.86, 13.53], [-1.03, 12.64, 14.7], [-3.15, 8.22, 15.15], [-1.05, 10.09, 15.8], [-3.12, 11.98, 16.49], [-1.08, 7.54, 17.2], [-3.12, 9.44, 17.8], [-1.05, 11.37, 18.42], [-3.12, 6.85, 19.12], [-1.05, 8.79, 19.76], [-3.1, 10.72, 20.39], [-1.05, 12.67, 21.03], [-3.1, 8.13, 21.71], [-1.04, 10.07, 22.35], [-3.09, 11.99, 22.97], [-1.03, 7.51, 23.64], [-3.09, 9.41, 24.33], [1.04, 2.91, 2.42], [3.09, 1.0, 3.12], [1.04, 5.48, 3.77], [3.1, 3.56, 4.4], [1.05, 1.61, 5.04], [3.09, 6.15, 5.7], [1.05, 4.19, 6.35], [3.11, 2.24, 6.99], [1.04, 0.3, 7.63], [3.11, 4.84, 8.27], [1.05, 2.88, 8.93], [3.11, 0.91, 9.55], [1.11, 5.39, 10.37], [3.27, 3.46, 10.73], [1.01, 1.59, 11.53], [3.29, 6.17, 12.05], [3.0, 2.37, 13.33], [0.71, 4.39, 13.8], [3.01, 6.15, 14.71], [0.98, 1.66, 15.21], [3.01, 3.6, 15.86], [0.94, 5.53, 16.53], [3.04, 1.03, 17.18], [0.96, 2.95, 17.8], [3.04, 4.89, 18.44], [0.99, 0.35, 19.1], [3.04, 2.3, 19.76], [0.99, 4.23, 20.39], [3.06, 6.18, 21.04], [1.0, 1.64, 21.71], [3.06, 3.58, 22.34], [1.01, 5.5, 22.97], [3.07, 1.01, 23.64], [1.01, 2.92, 24.33], [1.03, 9.4, 2.42], [3.09, 7.49, 3.11], [1.04, 11.97, 3.78], [3.09, 10.05, 4.4], [1.04, 8.09, 5.04], [3.1, 12.63, 5.72], [1.05, 10.68, 6.35], [3.09, 8.73, 6.99], [1.06, 6.76, 7.68], [3.09, 11.31, 8.31], [1.04, 9.37, 8.96], [3.11, 7.47, 9.57], [1.03, 11.94, 10.24], [3.09, 10.05, 10.93], [1.05, 8.09, 11.57], [3.07, 12.62, 12.05], [3.08, 8.75, 13.37], [1.03, 10.86, 13.39], [3.06, 12.72, 14.69], [1.01, 8.16, 15.19], [3.06, 10.11, 15.78], [1.01, 12.0, 16.5], [3.04, 7.5, 17.16], [1.0, 9.43, 17.79], [3.04, 11.37, 18.45], [0.99, 6.84, 19.11], [3.05, 8.78, 19.75], [1.0, 10.72, 20.39], [3.05, 12.68, 21.04], [1.01, 8.13, 21.71], [3.06, 10.07, 22.34], [1.01, 11.99, 22.97], [3.07, 7.5, 23.64], [1.02, 9.41, 24.33], [5.14, 9.4, 2.42], [7.19, 7.49, 3.11], [5.14, 11.97, 3.78], [7.2, 10.05, 4.4], [5.14, 8.1, 5.03], [7.21, 12.62, 5.72], [5.16, 10.68, 6.36], [7.21, 8.75, 6.98], [5.16, 6.8, 7.61], [7.24, 11.32, 8.35], [5.15, 9.39, 8.93], [7.21, 7.47, 9.56], [5.15, 11.93, 10.26], [7.19, 10.04, 10.94], [5.15, 8.15, 11.53], [7.2, 12.59, 12.09], [7.14, 8.68, 13.37], [5.12, 10.86, 13.41], [7.03, 12.73, 14.76], [5.09, 8.11, 15.19], [7.07, 10.1, 15.82], [5.05, 12.03, 16.55], [7.14, 7.5, 17.17], [5.08, 9.42, 17.8], [7.12, 11.38, 18.45], [5.1, 6.82, 19.1], [7.14, 8.78, 19.75], [5.1, 10.72, 20.4], [7.16, 12.67, 21.04], [5.11, 8.13, 21.71], [7.16, 10.07, 22.34], [5.12, 11.99, 22.97], [7.17, 7.5, 23.64], [5.12, 9.41, 24.33], [2.26, 4.31, 12.39]]}, "run_times": ["search for forms and paths on the learned potential PET-MAD, 12 runs (108 to 161 atoms): 1 to 471 s each on 8 vCPUs (AMD EPYC, AMD EPYC 9755, Intel Xeon).", "search for forms and paths on the learned potential PET-MAD, 2 runs (160 to 161 atoms): 25 to 925 s each on 16 vCPUs (AMD EPYC, AMD EPYC 9755).", "r²SCAN relaxations of forms, paths and saddles in the DFT code, 9 runs (160 to 161 atoms): 126 to 454 s each on 16 vCPUs (AMD EPYC).", "force constants on the learned potential PET-MAD, from which DFT's optimiser starts (160 atoms): 59 s on 8 vCPUs (AMD EPYC 9755).", "r²SCAN relaxations of forms, paths and saddles in the DFT code (160 atoms): 10 s on one H100.", "r²SCAN single point, with a search for lower electronic states, in the DFT code, 2 runs (108 to 160 atoms): 38 to 47 s each on one H100.", "PBEsol stresses of the perfect crystal, for its lattice, in the DFT code (1 atoms): 7 s on 16 vCPUs (AMD EPYC).", "PBEsol single point, with a search for lower electronic states, in the DFT code, 2 runs (160 atoms): 26 to 32 s each on one H100.", "RPBE stresses of the perfect crystal, for its lattice, in the DFT code (1 atoms): 5 s on 16 vCPUs (AMD EPYC).", "RPBE single point, with a search for lower electronic states, in the DFT code, 2 runs (108 to 160 atoms): 16 to 29 s each on one H100.", "r²SCAN single point, with a search for lower electronic states, in the DFT code, 13 runs (109 to 161 atoms): 35 to 47 s each on one H200.", "PBEsol single point, with a search for lower electronic states, in the DFT code, 5 runs (108 to 161 atoms): 23 to 30 s each on one H200.", "RPBE single point, with a search for lower electronic states, in the DFT code, 5 runs (108 to 161 atoms): 17 to 31 s each on one H200.", "r²SCAN single point, with a search for lower electronic states, in the DFT code, 2 runs (108 to 160 atoms): 186 to 628 s each on 16 vCPUs (AMD EPYC).", "r²SCAN relaxations of forms, paths and saddles in the DFT code, 4 runs (108 to 109 atoms): 162 to 379 s each on 8 vCPUs (AMD EPYC).", "PBEsol single point, with a search for lower electronic states, in the DFT code, 2 runs (109 atoms): 83 to 92 s each on 16 vCPUs (AMD EPYC).", "RPBE single point, with a search for lower electronic states, in the DFT code, 2 runs (109 atoms): 89 to 94 s each on 16 vCPUs (AMD EPYC)."]}